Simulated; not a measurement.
{"material": "I-42m Cu₂ZnSiTe₄(001) on I4₁/amd Mg₂NF(001)", "family": "junctions of semiconductors and insulators", "design": {"substrate": "Mg2NF", "film": "Cu2ZnSiTe4", "fit": 1}, "method": "One abrupt interface between two stoichiometric slabs in vacuum, at 0 K, with the film strained to the substrate. Indices are on the axes of each space group's standard setting. Each crystal was relaxed beforehand in r²SCAN+rVV10 in VASP. The learned potential PET-MAD ranked its faces and endings, and with D3 chose the arrangement, and but for magnetic metals and some other magnets set the film's thinning and inner displacements and each slab's far face, which DFT holds as they are. r²SCAN+rVV10 in our DFT code (PAW, 480 eV, dipole correction) relaxed up to 6 Å on each side of the interface, and the same atoms of each slab alone, for up to three pairs of endings. The values are those of the pair with the highest work of separation less the cost of its two cuts, which is the potential's less what the bare slabs gain in DFT. Band edges are those of the unstrained bulk crystals in HSE06, plus any spin–orbit shift from r²SCAN in VASP, lined up by the atoms' potentials in each slab's middle, and followed to the interface along any field there.", "check_against_measurements": {"summary": "The valence offsets were compared with published measurements on 103 pairs, whatever face was measured, and the conduction offsets on 40, many of them derived from measured gaps. They were 0.91 and 0.93 eV off (root mean square). Half of the valence offsets were within 0.38 eV, but 19 missed by over 1 eV, and the worst by 3.9 eV. Sorted afterwards, those with a face that is said to be made neutral by a partly filled plane, or with a warning of a field, did no better than predicting no change, and those with a gap of over 6 eV were about 1.2 eV off. The work and the dipole are unchecked. About a fifth of the library was added after this comparison: most of its magnets, ordered alloys and semimetals, every crystal of over 24 atoms, and those with Pr, Nd or a noble gas.", "properties": {"valence offset": {"bar": "missed, with a mean error in a change of 0.92 eV, against a bar of 0.35 and 1.76 for predicting no change", "least_change_taken_as_resolved": "0.95 eV"}, "conduction offset": {"bar": "missed, with a mean error in a change of 0.70 eV, against a bar of 0.35 and 1.42 for predicting no change", "least_change_taken_as_resolved": "0.95 eV"}}}, "warnings": ["Nothing tests how far the two crystals would react in time, or whether this interface could be grown. Other faces, endings or oxygen contents can give very different values."], "caution": "Some of these results are doubtful; see the notes after them.", "substrate": {"formula": "Mg2NF", "space_group": "I4_1/amd", "lattice_lengths_A": [4.156, 4.156, 9.986], "face": "(001)", "cells_in_the_ending": 1, "outer_planes_before_relaxing": "Mg, NF at 0.4 Å, Mg at 0.7 Å, Mg at 2.5 Å", "on_the_relaxed_bare_face": "each element's outermost atom lies at a depth of 0.0 Å for Mg, 0.1 Å for F and 0.3 Å for N", "hse06_gap_eV": 3.67, "r2scan_rvv10_gap_without_spin_orbit_coupling_eV": 2.93, "spin_orbit_coupling_included": false, "bare_ionisation_energy_eV": 4.92, "bare_electron_affinity_eV": 1.25}, "film": {"formula": "Cu2ZnSiTe4", "space_group": "I-42m", "lattice_lengths_A": [5.952, 5.952, 11.845], "face": "(001)", "cells_in_the_ending": 1, "outer_planes_before_relaxing": "Cu, Te₂ at 1.4 Å, ZnSi at 3.0 Å (the cut goes through a plane of Cu₂, and leaves it partly filled, with Cu)", "on_the_relaxed_bare_face": "each element's outermost atom lies at a depth of 0.0 Å for Cu, 0.2 Å for Te, 1.7 Å for Zn and 1.8 Å for Si", "note": "The lattice lengths are the unstrained crystal's, and the bare levels the strained film's.", "hse06_gap_eV": 0.88, "r2scan_rvv10_gap_without_spin_orbit_coupling_eV": 0.5, "spin_orbit_coupling_included": true, "bare_ionisation_energy_eV": 4.67, "bare_electron_affinity_eV": 3.8}, "fit": "1 cell of Cu₂ZnSiTe₄(001) on 2 of Mg₂NF(001), with [100] along [110], in 34.5 Å² and 96 atoms; the film is strained by −1.2% and −1.2% in the plane and +1.5% along its normal", "values": {"valence_offset_eV": 1.33, "conduction_offset_eV": -1.46, "work_of_separation_J_per_m2": 0.97, "shortest_distance_across_A": 1.95, "interface_dipole_eV": 1.08, "alignment": "straddling (type I), with the lower conduction edge in Cu₂ZnSiTe₄ and the higher valence edge in Cu₂ZnSiTe₄"}, "standard_errors": {}, "definitions": {"valence_offset_eV": "The film's valence edge less the substrate's.", "conduction_offset_eV": "The film's conduction edge less the substrate's.", "work_of_separation_J_per_m2": "The energy to part the interface into two relaxed slabs, with the film still strained.", "shortest_distance_across_A": "The shortest distance between an atom of the substrate and one of the film.", "interface_dipole_eV": "How far joining raises the film's levels against the substrate's, from where a common vacuum level puts them."}, "search": ["the learned potential PET-MAD, with D3's dispersion, relaxed 32 placings, and has a work of separation of 1.03 J/m² for this one", "Mg₂NF ends, before relaxing and in one cell of its face, in Mg, NF at 0.4 Å, Mg at 0.7 Å, Mg at 2.5 Å", "Cu₂ZnSiTe₄ ends, before relaxing and in one cell of its face, in Cu, Te₂ at 1.4 Å, ZnSi at 3.0 Å (the cut goes through a plane of Cu₂, and leaves it partly filled, with Cu)"], "other_endings": [], "bonding": "shortest distance across 1.95 Å (Cu–N, the film's atom first); contacts within 1.17 times their covalent radii and 0.7 Å of both atoms' shortest: Cu–N 2.9 per nm² at 1.95 Å, Te–Mg 5.8 per nm² at 3.00 Å", "structure": {"cell_A": [[4.156, 4.156, 0.0], [-4.156, 4.156, 0.0], [0.0, 0.0, 56.0]], "symbols": "Mg N F Mg Mg N F Mg Mg N F Mg Mg N F Mg Mg N F Mg Mg N F Mg Mg N F Mg Mg N F Mg Mg N F Mg Mg N F Mg Mg N F Mg Mg N F Mg Mg N F Mg Mg N F Mg Mg N F Mg Mg N F Mg Cu Te Te Zn Si Te Te Cu Cu Te Te Zn Si Te Te Cu Cu Te Te Zn Si Te Te Cu Cu Te Te Zn Si Te Te Cu", "substrate_atoms": 64, "positions_from_the_learned_potential_A": [[2.07, 2.08, 6.79], [2.07, 4.16, 7.13], [-0.0, 6.23, 6.86], [4.15, 4.15, 7.38], [2.08, 4.16, 9.22], [4.15, 4.16, 9.6], [-2.08, 6.23, 9.65], [-0.0, 2.08, 9.99], [4.16, 4.16, 11.73], [-0.0, 6.23, 12.1], [2.08, 4.16, 12.1], [2.08, 2.08, 12.47], [-0.0, 6.23, 14.23], [2.08, 2.08, 14.59], [4.16, 4.16, 14.59], [-2.08, 4.16, 14.96], [2.08, 2.08, 16.72], [2.08, 4.16, 17.09], [-0.0, 6.23, 17.09], [0.0, 0.0, 17.46], [2.08, 4.16, 19.22], [4.16, 4.16, 19.59], [2.08, 2.08, 19.59], [0.0, 2.08, 19.96], [-4.16, 4.16, 21.7], [-0.02, 6.24, 22.08], [2.08, 4.16, 22.04], [-2.08, 6.23, 22.43], [0.02, 6.24, 24.23], [2.08, 2.08, 24.58], [-4.15, 4.16, 24.63], [-2.06, 4.08, 24.91], [2.07, 6.23, 6.79], [-2.08, 4.16, 7.13], [-0.0, 2.08, 6.86], [-0.0, 4.15, 7.38], [-2.08, 4.16, 9.22], [-0.0, 4.16, 9.6], [2.08, 6.23, 9.65], [-0.0, 6.23, 9.99], [-0.0, 4.16, 11.73], [-0.0, 2.08, 12.1], [-2.08, 4.16, 12.1], [-2.08, 2.08, 12.47], [-0.0, 2.08, 14.23], [2.08, 6.23, 14.59], [-0.0, 4.16, 14.59], [2.08, 4.16, 14.96], [2.08, 6.23, 16.72], [-2.08, 4.16, 17.09], [-0.0, 2.08, 17.09], [0.0, 4.16, 17.46], [-2.08, 4.16, 19.22], [-0.0, 4.16, 19.59], [2.08, 6.23, 19.59], [0.0, 6.23, 19.96], [0.0, 4.16, 21.71], [0.02, 2.08, 22.08], [-2.08, 4.16, 22.04], [-2.08, 2.08, 22.41], [-0.02, 2.07, 24.23], [-2.08, 2.08, 24.48], [0.0, 4.16, 24.56], [2.06, 4.24, 24.91], [-2.07, 2.08, 49.21], [-0.28, 6.35, 49.05], [0.31, 1.96, 49.05], [0.02, 4.15, 47.53], [-4.14, 4.15, 47.45], [2.14, 4.17, 45.91], [-2.11, 4.14, 45.91], [-2.07, 6.23, 44.46], [-2.07, 2.08, 44.46], [0.01, 2.14, 43.0], [0.01, 6.17, 43.0], [-4.14, 4.15, 41.45], [0.02, 4.15, 41.45], [-2.0, 4.16, 39.89], [2.03, 4.15, 39.9], [-2.07, 2.08, 38.44], [-2.07, 6.23, 38.44], [0.01, 6.29, 36.99], [0.01, 2.01, 36.99], [0.02, 4.15, 35.44], [-4.14, 4.15, 35.43], [2.16, 4.16, 33.88], [-2.12, 4.15, 33.88], [-2.07, 6.23, 32.43], [-2.07, 2.08, 32.43], [0.01, 2.15, 30.97], [0.01, 6.17, 30.97], [-4.15, 4.16, 29.42], [0.01, 4.16, 29.41], [-2.01, 4.06, 27.89], [2.03, 4.27, 27.89], [2.08, 2.08, 26.53]], "relaxed_positions_A": [[2.07, 2.08, 6.79], [2.07, 4.16, 7.13], [-0.0, 6.23, 6.86], [4.15, 4.15, 7.38], [2.08, 4.16, 9.22], [4.15, 4.16, 9.6], [-2.08, 6.23, 9.65], [-0.0, 2.08, 9.99], [4.16, 4.16, 11.73], [0.0, 6.23, 12.1], [2.08, 4.16, 12.1], [2.08, 2.08, 12.47], [0.0, 6.23, 14.23], [2.08, 2.08, 14.59], [4.16, 4.16, 14.59], [-2.08, 4.16, 14.96], [2.08, 2.08, 16.72], [2.08, 4.16, 17.09], [0.0, 6.23, 17.09], [0.0, 0.0, 17.46], [2.08, 4.16, 19.22], [4.16, 4.16, 19.59], [2.08, 2.08, 19.59], [0.0, 2.08, 19.96], [-4.16, 4.16, 21.71], [-0.02, 6.24, 22.09], [2.08, 4.15, 22.07], [-2.08, 6.23, 22.44], [0.03, 6.24, 24.24], [2.08, 2.08, 24.61], [-4.16, 4.16, 24.65], [-2.06, 4.08, 24.92], [2.07, 6.23, 6.79], [-2.08, 4.16, 7.13], [-0.0, 2.08, 6.86], [-0.0, 4.15, 7.38], [-2.08, 4.16, 9.22], [-0.0, 4.16, 9.6], [2.08, 6.23, 9.65], [-0.0, 6.23, 9.99], [0.0, 4.16, 11.73], [0.0, 2.08, 12.1], [-2.08, 4.16, 12.1], [-2.08, 2.08, 12.47], [0.0, 2.08, 14.23], [2.08, 6.23, 14.59], [0.0, 4.16, 14.59], [2.08, 4.16, 14.96], [2.08, 6.23, 16.72], [-2.08, 4.16, 17.09], [0.0, 2.08, 17.09], [0.0, 4.16, 17.46], [-2.08, 4.16, 19.22], [0.0, 4.16, 19.59], [2.08, 6.23, 19.59], [0.0, 6.23, 19.96], [0.0, 4.16, 21.72], [0.02, 2.07, 22.09], [-2.08, 4.16, 22.07], [-2.08, 2.08, 22.42], [-0.02, 2.07, 24.24], [-2.08, 2.08, 24.49], [0.0, 4.16, 24.58], [2.06, 4.23, 24.92], [-2.07, 2.08, 49.23], [-0.29, 6.35, 49.07], [0.3, 1.96, 49.07], [0.01, 4.16, 47.56], [-4.15, 4.16, 47.47], [2.13, 4.18, 45.93], [-2.11, 4.14, 45.93], [-2.07, 6.24, 44.48], [-2.07, 2.08, 44.48], [0.0, 2.14, 43.02], [0.01, 6.17, 43.03], [-4.14, 4.16, 41.47], [0.01, 4.16, 41.47], [-2.0, 4.16, 39.92], [2.03, 4.16, 39.92], [-2.07, 2.08, 38.46], [-2.07, 6.24, 38.46], [0.0, 6.3, 37.01], [0.01, 2.02, 37.01], [0.02, 4.16, 35.46], [-4.14, 4.16, 35.46], [2.15, 4.16, 33.9], [-2.13, 4.16, 33.9], [-2.07, 6.24, 32.45], [-2.07, 2.08, 32.45], [0.01, 2.14, 31.01], [0.01, 6.18, 31.01], [-4.15, 4.16, 29.45], [0.01, 4.16, 29.45], [-2.0, 4.06, 27.92], [2.02, 4.26, 27.92], [2.08, 2.08, 26.56]], "largest_force_eV_per_A": 0.038}, "notes_on_the_results": {"known_limit": "Our DFT code often warns that a k-mesh, which is shifted off Γ, lacks the crystal's symmetry. For 107 bulk crystals with that warning, the HSE06 gaps were within 0.1 eV of VASP's. Its effect on the slabs is untested. ", "warnings": ["Cu₂ZnSiTe₄'s bare levels, and so the dipole, are those of its partly filled plane, and may be far from a real surface's. So may the line-up, where the crystals hardly bond.", "Alone, the slab of Cu₂ZnSiTe₄ has rearranged, moving an atom of Cu by 1.2 Å. Its bare levels are that slab's, and the work is measured against it."]}, "run_times": ["structure search with the learned potential PET-MAD and D3 (96 atoms): 134 s on 16 vCPUs (AMD EPYC).", "r²SCAN+rVV10 potentials and edges of a bulk crystal in our DFT code, 2 runs (8 atoms): 4 to 8 s each on 16 vCPUs (AMD EPYC).", "HSE06 band edges of a bulk crystal in our DFT code, 2 runs (8 atoms): 4 to 17 s each on 16 vCPUs (AMD EPYC).", "r²SCAN+rVV10 relaxation of a slab in our DFT code, 3 runs (32 to 96 atoms): 68 to 194 s each on 16 vCPUs (AMD EPYC, Intel Xeon).", "r²SCAN+rVV10 single point of a slab in our DFT code, 3 runs (32 to 96 atoms): 18 to 137 s each on 16 vCPUs (AMD EPYC)."]}